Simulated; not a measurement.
{"formula": "Ba3InSb3", "space_group": "Pnma", "property": "Bader charges", "method": {"name": "r²SCAN+rVV10, with Bader's analysis of the density", "program": "our DFT code", "known_error": "In our tests on over 100 crystals, our DFT code's and VASP's mean charges of an element differed by 0.01 e in the median, and by about 0.3 e at most, in perchlorates, where our DFT code's match a calculation with all the electrons."}, "notes": ["Sites are numbered by element in the order of the structure's list, and are given only where an element's atoms differ by 0.05 e or more.", "A Bader charge is not an oxidation state: in a salt it's usually smaller, and in an alloy it also counts how the atoms share the space.", "Our own script averages the atoms' charges, and gives any maximum of the density on a bond between two like atoms of a non-metal or metalloid to those atoms.", "The values leave out spin–orbit coupling.", "The remaining notes are on the crystal's structure and ground state.", "The ground state's band edges weren't searched for again with spin–orbit coupling, so its gap with that may be too wide. The ground state's two gaps alone don't show whether spin–orbit coupling has inverted the bands.", "With spin–orbit coupling a gap in r²SCAN+rVV10 is usually too narrow, unless the bands are inverted, so it needn't be nearer the real one than the gap without."], "caution": "The crystal's structure or ground state is in some doubt; see the notes after the results.", "values": {"mean_charges_e": {"Ba": 1.3, "In": 0.31, "Sb": -1.4}, "charges_of_unlike_sites_e": {"Ba1": 1.32, "Ba2": 1.27, "Ba3": 1.32, "Sb1": -1.29, "Sb2": -1.46, "Sb3": -1.46}, "mean_basin_volumes_Å3": {"Ba": 30.7, "In": 27.1, "Sb": 51.3}}, "structure": {"cell": {"a": 14.439, "b": 4.921, "c": 15.364}, "sites": [["Ba", "4c", 0.069, 0.25, 0.1106], ["Ba", "4c", 0.2741, 0.25, 0.2863], ["Ba", "4c", 0.3578, 0.25, 0.9941], ["In", "4c", 0.0638, 0.25, 0.7021], ["Sb", "4c", 0.0376, 0.25, 0.3488], ["Sb", "4c", 0.102, 0.25, 0.8873], ["Sb", "4c", 0.2449, 0.25, 0.6197]], "relaxed_in": "r²SCAN+rVV10", "starting_structure": "a guess, made by putting other elements into another crystal's structure, and relaxing or resizing it with learned potentials"}, "ground_state": {"method": "r²SCAN+rVV10", "program": "our DFT code", "energy_above_hull_meV_per_atom": 0, "magnetic_order": "none"}, "notes_on_the_results": {"notes": ["The remaining notes are on the crystal's structure and ground state.", "In r²SCAN+rVV10, a gap as narrow as this crystal's is often half the real one, or less."]}, "run_times": {"this_property": ["Our DFT code, r²SCAN+rVV10 single point with Bader charges (28 atoms, 40 k-points): 38 s on 16 vCPUs (AMD EPYC)."]}}